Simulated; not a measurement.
{"subject": "Segregation of Ag to the (21-31) twin boundary of Ru (hcp)", "series": ["Guests at the (21-31) twin boundary of Ru (hcp), in which the guest changes", "Ag at the grain boundaries of Ru (hcp), in which the boundary changes", "Ag at the (21-31) twin boundary of hcp metals, in which the host changes"], "method": "Plane-wave PAW r²SCAN, at a cutoff of 450 eV, with no spin–orbit coupling, zero-point energy or entropy. The periodic cell has 168 sites and one guest for every 0.93 nm² of the boundary, 8.9 Å from its images. Its size is fixed, and its second boundary, whose atoms are held, is 12.4 Å away. The learned potential PET-MAD proposed forms at the boundary from 31 starts. r²SCAN relaxed 7 of those forms, mostly the likeliest to be lowest. The perfect crystal, in a cell of 96 sites, was searched likewise. The starts had the guest both on sites and in holes, and an atom that it replaces goes to the perfect crystal. A guest beside a vacancy wasn't tried, and a large one may lie lower there. Relaxations ran to 0.015 eV/Å, looser than the program's default, on 4 k-points with a Gaussian smearing of 0.25 eV. Each energy is a single point on 25 k-points, at a smearing of 0.15 eV, with a search for lower electronic states, extrapolated to no smearing. In those the program solves a few k-points and interpolates to the rest, which isn't its default, and the search's trials take a coarser mesh. The other cells' meshes are about as dense. The other methods are such single points on r²SCAN's lowest structures, scaled to their own volume of Ru: PBEsol (360 eV, lengths × 0.9954) and RPBE (360 eV, lengths × 1.0116). Neighbours are an element's atoms up to 1.25 times as far as its nearest. A segregation energy is a form's energy less that of the guest's lowest form in the perfect crystal, so a negative one means that the boundary binds it. Whether the guest would dissolve or precipitate isn't tested.", "known_errors": "In our tests on 14 cases in metals, twice the area moved the lowest segregation energy by 0.04 eV on average (6% of the mean size, and at most 0.20 eV), and the change in the work of separation by 0.05 eV on average (5% of the mean size, and at most 0.39 eV). Harder searches on other potentials found a form over 0.05 eV lower, in the bulk or at the boundary, in none of 40 random cases, and on the faces in 1 of 40.", "lab_check": "This sort missed its lab check, of segregation energies in metals. Differences between guests' enthalpies in one metal were off by 0.43 eV, or 139% of their measured size. The median of three of our higher-energy boundaries stood for a polycrystal. Ours is the lowest site's energy at 0 K, while a measurement is made hot, and averages over many sites.", "clean_boundary": {"method": "r²SCAN", "crystal": "hcp", "disorientation_deg": 31.92, "energy_J_m2": 1.965, "excess_volume_A": 0.3, "work_of_separation_J_m2": 5.08, "roomiest_hole_radius_A": 2.09, "roomiest_hole_radius_in_the_bulk_A": 1.89, "repeat_in_coincidence_cells": 1, "found_by": "A search of 1,665 trials on interatomic potentials, ranked by the learned PET-MAD, varied the grains' slide, the boundary's number of atoms and its repeat, at the crystal's composition. r²SCAN relaxed the lowest candidates, and this is the lowest of those that ended soundly, or the simplest that ties with it."}, "in_the_perfect_crystal": [{"form": "in place of Ru", "r²SCAN": {"site_without_the_guest": {"neighbours": "12 Ru at a mean 2.67 Å", "Voronoi_volume_A3": 13.5}, "guest_to_neighbours_A": {"Ru": [2.69, 2.69, 2.69, 2.7, 2.7, 2.7, 2.74, 2.74, 2.74, 2.74, 2.74, 2.74]}, "guest_Voronoi_volume_A3": 14.2, "largest_move_of_the_host_A": 0.06, "guest_Bader_charge_e": -0.12}}], "at_the_boundary": [{"form": "in place of Ru, 0.2 Å from the plane", "such_places_per_nm2": 3.21, "r²SCAN": {"site_without_the_guest": {"neighbours": "12 Ru at a mean 2.76 Å", "Voronoi_volume_A3": 14.9}, "guest_to_neighbours_A": {"Ru": [2.64, 2.67, 2.68, 2.77, 2.83, 2.85, 2.86, 2.87, 2.88, 2.89, 2.9, 2.91]}, "guest_Voronoi_volume_A3": 15.8, "largest_move_of_the_host_A": 0.14, "guest_Bader_charge_e": -0.12}}, {"form": "in place of Ru, 0.6 Å from the plane (the roomiest site)", "such_places_per_nm2": 3.21, "r²SCAN": {"site_without_the_guest": {"neighbours": "10 Ru at a mean 2.72 Å", "Voronoi_volume_A3": 15.6}, "guest_to_neighbours_A": {"Ru": [2.58, 2.65, 2.7, 2.74, 2.76, 2.79, 2.84, 2.85, 2.91, 3.0]}, "guest_Voronoi_volume_A3": 16.7, "largest_move_of_the_host_A": 0.19, "guest_Bader_charge_e": -0.08}}, {"form": "in place of Ru, 1.6 Å from the plane", "such_places_per_nm2": 3.21, "r²SCAN": {"site_without_the_guest": {"neighbours": "11 Ru at a mean 2.71 Å", "Voronoi_volume_A3": 15.1}, "guest_to_neighbours_A": {"Ru": [2.71, 2.71, 2.73, 2.73, 2.76, 2.76, 2.79, 2.79, 2.81, 2.94, 2.98]}, "guest_Voronoi_volume_A3": 16.3, "largest_move_of_the_host_A": 0.12, "guest_Bader_charge_e": -0.08}}, {"form": "in place of Ru, 0.6 Å from the plane", "such_places_per_nm2": 3.21, "r²SCAN": {"site_without_the_guest": {"neighbours": "10 Ru at a mean 2.65 Å", "Voronoi_volume_A3": 14.7}, "guest_to_neighbours_A": {"Ru": [2.53, 2.64, 2.67, 2.67, 2.71, 2.74, 2.74, 2.74, 2.75, 2.92]}, "guest_Voronoi_volume_A3": 15.6, "largest_move_of_the_host_A": 0.09, "guest_Bader_charge_e": -0.11}}, {"form": "in place of Ru, 2.2 Å from the plane", "such_places_per_nm2": 3.21, "r²SCAN": {"site_without_the_guest": {"neighbours": "12 Ru at a mean 2.71 Å", "Voronoi_volume_A3": 14.2}, "guest_to_neighbours_A": {"Ru": [2.65, 2.67, 2.68, 2.7, 2.73, 2.75, 2.78, 2.81, 2.81, 2.84, 2.85, 2.96]}, "guest_Voronoi_volume_A3": 15.1, "guest_Bader_charge_e": -0.09}}, {"form": "in place of Ru, 2.4 Å from the plane", "such_places_per_nm2": 3.21, "r²SCAN": {"site_without_the_guest": {"neighbours": "11 Ru at a mean 2.67 Å", "Voronoi_volume_A3": 14.3}, "guest_to_neighbours_A": {"Ru": [2.68, 2.69, 2.7, 2.72, 2.72, 2.73, 2.73, 2.75, 2.78, 2.83, 2.85]}, "guest_Voronoi_volume_A3": 15.5, "largest_move_of_the_host_A": 0.16, "guest_Bader_charge_e": -0.1}}, {"form": "in place of Ru, 3.1 Å from the plane (the tightest site)", "such_places_per_nm2": 3.21, "r²SCAN": {"site_without_the_guest": {"neighbours": "12 Ru at a mean 2.65 Å", "Voronoi_volume_A3": 13.2}, "guest_to_neighbours_A": {"Ru": [2.65, 2.65, 2.66, 2.68, 2.68, 2.69, 2.71, 2.71, 2.72, 2.73, 2.74, 2.76]}, "guest_Voronoi_volume_A3": 13.9, "largest_move_of_the_host_A": 0.07, "guest_Bader_charge_e": -0.13}}], "cohesion": {"method": "The cell is parted at the weakest cut that was found for the clean boundary (others may be as weak) by 13 Å of vacuum, with a dipole correction, and relaxed. The change in the work of separation is the guest's energy on the faces less that in its lowest form at the boundary (Rice and Wang's measure), so a positive one strengthens it and a negative one embrittles it. This is ideal brittle parting, with no plasticity, and it matters only as far as the guest gathers there. r²SCAN relaxed 3 of the potential's forms on the faces.", "lab_check": "This sort passed its lab check, of the sign of a guest's effect on cohesion in metals. Most of those measurements are loose, and the size of the change is unchecked.", "doubts": ["Some of these results are doubtful; see the notes after them."], "with_the_guest_in_its_lowest_form_on_or_just_under_either_face": {"form": "in place of Ru, 0.3 Å beyond the outermost plane of a face", "r²SCAN": {"site_without_the_guest": {"neighbours": "6 Ru at a mean 2.60 Å"}, "guest_off_that_site_A": 0.34, "guest_to_neighbours_A": {"Ru": [2.76, 2.8, 2.8, 2.84, 2.85, 2.88]}, "largest_move_of_the_host_A": 0.07, "guest_Bader_charge_e": -0.03, "change_in_work_function_eV": 0.01, "segregation_energy_eV": -2.58}, "change_in_work_of_separation_eV_per_guest": {"r²SCAN": -1.63, "PBEsol": -1.68, "RPBE": -1.68}, "at_this_coverage": {"r²SCAN": {"J_m2": -0.28, "percent_of_the_clean_work": -5.5}}, "agreement": "The methods agree on the sign. In r²SCAN, PBEsol and RPBE it lowers the work of separation of the boundary. They span 0.05 eV, or 3% of the largest."}, "with_the_guest_left_where_that_cut_finds_it": "the same form", "notes_on_the_results": {"doubts": ["In r²SCAN, on the faces, the cell without the guest is magnetic, which may be an artefact."]}}, "structure": {"about": "The lowest form at the boundary, relaxed in r²SCAN, in Å, from the guest outwards. The boundary is normal to z.", "cell": [[8.669, 6.17, 0.0], [-6.474, 6.17, 0.0], [0.0, 0.0, 24.867]], "atoms": "Ag 0.00 0.00 0.00; Ru -1.74 1.57 -1.22; Ru 0.90 -1.67 1.88; Ru 2.49 0.53 0.82; Ru 0.84 1.79 -1.94; Ru -2.67 0.58 0.75; Ru -1.73 -1.97 1.11; Ru 1.89 -0.63 -2.05; Ru 0.53 2.14 1.83; Ru -1.31 -2.29 -1.15; Ru -0.66 -0.32 -2.79; Ru -0.97 0.00 2.73; Ru 1.19 -2.62 -0.41; Ru -0.30 3.57 -0.38; Ru -3.16 -0.63 -2.00; Ru 1.56 0.28 3.45; Ru 3.36 1.53 -1.22; Ru 3.35 -1.94 1.11; Ru 0.49 -2.71 -2.97; Ru -2.04 2.40 2.61; Ru 3.73 -2.26 -1.18; Ru -0.63 -3.77 2.59; Ru 3.00 2.40 2.61; Ru 2.30 3.88 -1.17; Ru -0.94 3.47 -2.98; Ru -2.41 1.35 -3.79; Ru 0.13 -1.82 4.35; Ru -3.92 -2.60 -0.38; Ru 0.14 1.63 -4.50; Ru 1.91 4.25 1.10; Ru -0.25 -4.63 -1.22; Ru 2.66 1.33 -3.79; Ru -2.06 -2.43 -3.66; Ru 1.20 -0.77 -4.64; Ru -2.40 -2.11 3.68; Ru -0.21 1.95 4.46; Ru -4.19 -1.65 1.88; Ru 4.11 0.02 2.73; Ru -3.50 0.28 3.47; Ru -0.56 4.53 1.88; Ru -4.23 1.76 -1.92; Ru 2.65 -2.11 3.68; Ru -5.03 -0.06 -0.03; Ru 5.07 -0.06 -0.03; Ru 4.41 -0.32 -2.74; Ru -4.53 2.09 1.80; Ru 2.99 -2.42 -3.67; Ru -3.11 -4.06 1.79; Ru 1.56 3.74 -3.65; Ru -2.79 -4.39 -1.89; Ru -1.33 -0.48 -5.36; Ru -1.66 -0.16 5.33; Ru 1.22 4.05 3.67; Ru -1.23 -5.63 0.76; Ru 0.44 5.56 -2.00; Ru -3.86 -0.76 -4.62; Ru -4.56 -2.72 -2.97; Ru 2.31 2.24 5.19; Ru 0.86 0.13 6.05; Ru -0.97 -4.84 -3.77; Ru -0.25 -2.90 -5.52; Ru 1.22 -4.22 4.45; Ru -2.73 2.24 5.19; Ru -1.30 4.36 4.35; Ru 3.38 -0.16 5.33; Ru -5.69 -0.34 -2.72; Ru 3.72 -0.48 -5.38; Ru -6.00 0.02 2.70; Ru -1.67 3.27 -5.53; Ru -1.31 -3.93 5.19; Ru 1.92 1.16 -6.40; Ru -4.92 -1.82 4.35; Ru -4.92 1.63 -4.50; Ru 4.84 1.95 4.46; Ru 1.93 -2.28 6.22; Ru 5.19 1.63 -4.49; Ru 2.27 -2.59 -6.24; Ru -3.12 1.16 -6.40; Ru -0.60 -1.97 6.92; Ru 0.85 3.58 -6.24; Ru 3.38 3.27 -5.52; Ru -0.60 1.45 -7.12; Ru -2.77 -2.59 -6.23; Ru -3.12 -2.29 6.21; Ru 0.46 -0.95 -7.26; Ru 0.51 3.89 6.21; Ru -0.94 1.78 7.08; Ru -4.19 0.14 6.05; Ru 6.62 0.29 3.46; Ru 6.25 -0.77 -4.62; Ru 1.58 2.06 7.82; Ru -2.06 -0.66 -8.00; Ru -1.70 -5.01 -6.40; Ru -2.42 -0.33 7.95; Ru 0.48 -4.39 7.07; Ru -6.38 -0.48 -5.37; Ru 4.10 1.78 7.08; Ru 2.63 -0.33 7.95; Ru 5.90 0.13 6.05; Ru 4.45 -1.97 6.93; Ru 4.45 1.45 -7.12; Ru 2.99 -0.66 -8.00; Ru -6.72 -0.15 5.34; Ru 0.83 -4.72 -7.12; Ru -4.58 -0.94 -7.26; Ru 3.02 4.20 6.93; Ru 0.11 -0.03 8.67; Ru -0.97 -3.06 -8.09; Ru -3.47 2.06 7.82; Ru -2.39 3.11 -8.10; Ru -2.04 -4.11 7.82; Ru 2.66 3.11 -8.09; Ru 1.22 1.01 -9.00; Ru 5.52 -0.94 -7.26; Ru 1.20 -2.45 8.79; Ru 1.56 -2.77 -8.78; Ru 0.14 3.40 -8.78; Ru -0.22 3.72 8.79; Ru -1.35 -2.15 9.47; Ru -3.83 1.01 -9.00; Ru -3.48 -2.77 -8.77; Ru 1.57 5.51 -8.00; Ru -3.85 -2.45 8.79; Ru -1.31 1.27 -9.74; Ru -0.20 -1.11 -9.85; Ru 1.20 5.84 7.95; Ru -4.93 -0.03 8.67; Ru -1.64 1.64 9.72; Ru 5.16 -0.03 8.67; Ru 3.70 -2.15 9.47; Ru 3.41 1.64 9.72; Ru 3.74 1.27 -9.74; Ru 2.27 4.02 9.47; Ru 0.89 1.92 10.45; Ru -0.21 -4.53 9.72; Ru 1.93 -0.46 10.55; Ru 0.12 -4.90 -9.74; Ru 2.28 -0.81 -10.66; Ru 6.27 1.01 -8.99; Ru -3.12 -0.46 10.55; Ru 4.84 -1.11 -9.85; Ru -2.77 -0.81 -10.66; Ru 1.94 2.95 -10.56; Ru -1.68 -3.22 -10.56; Ru -5.25 -1.11 -9.85; Ru -0.62 -0.24 11.21; Ru -3.11 2.95 -10.56; Ru -4.16 1.92 10.45; Ru 0.45 -2.57 11.27; Ru -2.73 -4.25 10.45; Ru 0.40 0.75 -11.68; Ru 0.89 -2.96 -11.34; Ru -0.53 3.21 -11.34; Ru -0.97 3.60 11.27; Ru 0.85 5.36 -10.66; Ru 0.50 5.71 10.55; Ru 4.43 -0.24 11.21; Ru -2.00 -2.27 12.04; Ru -4.15 -2.96 -11.34; Ru -4.60 -2.57 11.27; Ru -5.67 -0.24 11.21; Ru -4.65 0.75 -11.68; Ru 3.05 -2.27 12.04; Ru -2.29 1.37 12.40; Ru 1.62 3.90 12.04; Ru 2.76 1.37 12.40; Ru 5.45 0.75 -11.68; Ru -0.87 -4.80 12.40"}, "run_times": ["relaxations with the learned potential PET-MAD, which propose the guest's sites, 3 runs (96 to 168 atoms): 174 to 214 s each on 16 vCPUs (AMD EPYC).", "r²SCAN relaxation, 4 runs (96 to 97 atoms): 79 to 598 s each on 8 vCPUs (AMD EPYC).", "r²SCAN single point, with a search for lower electronic states, in the DFT code, 2 runs (96 atoms): 659 to 938 s each on 8 vCPUs (AMD EPYC).", "PBEsol stresses of the perfect crystal, for its lattice, in the DFT code (2 atoms): 13 s on 16 vCPUs (AMD EPYC).", "PBEsol single point, with a search for lower electronic states, in the DFT code, 2 runs (96 atoms): 295 to 612 s each on 8 vCPUs (AMD EPYC).", "RPBE stresses of the perfect crystal, for its lattice, in the DFT code (2 atoms): 13 s on 16 vCPUs (AMD EPYC).", "RPBE single point, with a search for lower electronic states, in the DFT code, 2 runs (96 atoms): 255 to 512 s each on 8 vCPUs (AMD EPYC).", "r²SCAN relaxation, 9 runs (168 atoms): 244 to 800 s each on 16 vCPUs (AMD EPYC, Intel Xeon).", "r²SCAN single point, with a search for lower electronic states, in the DFT code, 8 runs (168 atoms): 1,402 to 4,849 s each on 16 vCPUs (AMD EPYC, Intel Xeon).", "PBEsol single point, with a search for lower electronic states, in the DFT code, 2 runs (168 atoms): 28 to 50 s each on one H100.", "PBEsol single point, with a search for lower electronic states, in the DFT code (168 atoms): 880 s on 16 vCPUs (AMD EPYC).", "RPBE single point, with a search for lower electronic states, in the DFT code, 2 runs (168 atoms): 34 to 60 s each on one H100.", "RPBE single point, with a search for lower electronic states, in the DFT code (168 atoms): 891 s on 16 vCPUs (AMD EPYC).", "r²SCAN relaxation, 2 runs (168 atoms): 35 to 38 s each on one H200.", "r²SCAN relaxation, in which at least one calculation stopped for want of memory, 3 runs: 575 to 956 s each on 16 vCPUs (AMD EPYC 9755, Intel Xeon 6975P-C).", "r²SCAN relaxation, 6 runs (168 to 169 atoms): 38 to 109 s each on one H100.", "r²SCAN single point, with a search for lower electronic states, in the DFT code, 2 runs (168 atoms): 192 to 239 s each on one H200.", "r²SCAN single point, with a search for lower electronic states, in the DFT code, 4 runs (168 atoms): 204 to 351 s each on one H100.", "PBEsol single point, with a search for lower electronic states, in the DFT code (168 atoms): 38 s on one H200.", "RPBE single point, with a search for lower electronic states, in the DFT code (168 atoms): 48 s on one H200."]}